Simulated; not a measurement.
{"formula": "Y6CuS4", "space_group": "Cmcm", "property": "plasma frequency and Fermi velocity", "method": {"name": "r²SCAN", "program": "The DFT code and BoltzTraP2 26.3.1", "known_error": "In our tests on 28 metals, its plasma frequencies missed the measured ones by 13% in the median and were mostly too high, most of all in the magnets Fe and FeSn, at 1.7 and 2.6 times the measured."}, "notes": ["BoltzTraP2 interpolated the bands from 1460 irreducible k-points. The sums over the Fermi surface are at 300 K, without spin–orbit coupling. The plasma frequency is Drude's, unscreened. All electrons are taken to have one mean free path λ, which isn't calculated. Correlations that make electrons heavier are left out."], "values": {"plasma_frequency_eV": 2.54, "rms_fermi_velocity_1e5_m_per_s": 3.38, "resistivity_times_mean_free_path_1e-16_ohm_m2": 28.3, "lowest_plasma_frequency_eV": 2.02, "highest_plasma_frequency_eV": 2.93, "resistivity_times_mean_free_path_along_best_axis_1e-16_ohm_m2": 22.1, "resistivity_times_mean_free_path_along_worst_axis_1e-16_ohm_m2": 36.6}, "structure": {"cell": {"a": 3.886, "b": 12.807, "c": 20.106}, "sites": [["Y", "4a", 0, 0, 0], ["Y", "4c", 0, 0.1727, 0.25], ["Y", "8f", 0, 0.2738, 0.5872], ["Y", "8f", 0, 0.449, 0.1646], ["Cu", "4c", 0, 0.8396, 0.25], ["S", "8f", 0, 0.0881, 0.1233], ["S", "8f", 0, 0.3607, 0.0394]], "relaxed_in": "r²SCAN", "starting_structure": "a guess, made by putting other elements into another crystal's structure, and relaxing or resizing it with learned potentials"}, "ground_state": {"method": "r²SCAN", "program": "dft", "energy_above_hull_meV_per_atom": 0, "magnetic_order": "none"}, "notes_on_the_results": {"notes": ["The plasma frequency is 2.93 eV along a, 2.59 along b and 2.02 along c, with a root mean square of 2.54. On their own k-mesh, these sums have 0.49 states per eV and atom at the Fermi level.", "The resistivity times λ is 22.1 × 10⁻¹⁶ Ω m² along a, 29.9 along b and 36.6 along c, with a harmonic mean of 28.3."]}, "run_times": {"this_property": ["r²SCAN single point with band energies, 10 runs (22 atoms, 90 k-points): from 23 s (bands at 44 k-points) to 1.8 min (bands at 730 k-points) on 16 vCPUs (AMD EPYC), summing to 11 min.", "BoltzTraP2, band interpolation and Boltzmann transport, 5 runs (22 atoms, 10 bands): from 2 s (226 irreducible k-points) to 17 s (1,460 irreducible k-points) on 4 vCPUs (AMD EPYC), summing to 29 s.", "Together these used 2.9 vCPU-hours."]}}